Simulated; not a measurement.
{"subject": "Diffusion of the W vacancy along the coincidence interface of tetragonal WSi2(110) with N-terminated TiN(111)", "series": ["Vacancies, alone or with a guest, diffusing along the coincidence interface of tetragonal WSi2(110) with N-terminated TiN(111), in which the moving element changes", "Diffusion of the W vacancy along interfaces of WSi2 (C11b), in which the liner or cap changes"], "method": "Plane-wave PAW r²SCAN, at a cutoff of 510 eV, with no spin–orbit coupling, zero-point energy, tunnelling or entropy. The periodic cell has 141 sites and one defect, 9.0 Å from its images. Its size is fixed, as are the atoms at its second interface, 14.3 Å away through the WSi2 and 9.5 Å on the other side. The perfect crystal's cell has 81 sites, and meshes that are about as dense. The perfect crystal's lowest form was also relaxed in r²SCAN in a cell of 432 sites. That changes its lowest energy by -0.06 eV in r²SCAN, -0.06 eV in PBEsol and -0.07 eV in RPBE, and the segregation energies count from there. The perfect crystal's barriers are still the smaller cell's. A learned potential proposed the defect's forms and the hops between them, some of several atoms at once, from 4.5 Å into the WSi2, where heights are negative, to 1.0 Å beyond the interface. An optimiser of ours then relaxed on r²SCAN's forces the forms that might be lowest, and the forms and saddles of the lowest routes, aiming at 0.03 eV/Å, on 6 k-points and with a Gaussian smearing of 0.25 eV. Those runs had no spin. For some lesser hop it found only a path that stays under the route's top, and no saddle. Hops in which atoms pass from site to site in a ring round the cell, or that take an antisite about half its width from the rest of the defect, were left out. Each relaxed hop was traced from end to end, in steps that move no atom by more than about 1 Å, so a short one may have no points but its ends and its top. No frequencies were calculated. Each energy is a single point on 35 k-points, with a search for lower electronic states, extrapolated from a smearing of 0.15 eV. There the program solves a few k-points and interpolates to the rest, and the search's trials take a coarser mesh. The other methods are such single points on r²SCAN's deciding structures, on 35 k-points, scaled to their own volume of WSi2: PBEsol (480 eV, lengths × 0.9988) and RPBE (480 eV, lengths × 1.011). Lengths, charges and moments are r²SCAN's. A route is a chain of hops that carries the defect on without end, at least partly along the named direction, and its migration barrier is its highest point over that defect's lowest form. Either element could hop into the vacancy, making antisites near it (up to three in the search's starts), so the defect is any such group that lacks one W atom, and it travels whole. Routes that need a second vacancy are left out. The clean interface has the crystal's composition, and a strongly bound defect may mean that a real one doesn't. Each migration barrier counts from the lowest state in its own cell, so where the interface binds the mover it can have a higher one than the crystal and still carry more.", "known_errors": "In random cases without a gap, a second search, twice as hard and on another potential, changed the easiest direction's value by 0.03 eV on average (2% of the mean value), and by over 0.1 eV in 4 of 32, and the other direction's by 0.02 eV on average (1% of the mean value), and by over 0.1 eV in 3 of 32. In tests, mostly of metals' grain boundaries, a new search in a cell of about twice the area changed the easiest direction's value by 0.15 eV on average (8% of the mean value), and by over 0.1 eV in 7 of 12, and the other direction's by 0.13 eV on average (6% of the mean value), and by over 0.1 eV in 3 of 11. One ordered boundary or interface at 0 K isn't a real one, which is more disordered and has many routes. In MoSi2 and WSi2 a defect's energy can converge slowly with the cell's size. So a weak binding's sign may differ at a lower coverage. ", "lab_check": "This sort missed its lab check, of activation energies along wires' interfaces. Differences between liners or caps were off by 0.39 eV, or 128% of their measured size. Real liners and caps are often amorphous, and ours are crystals.", "clean_interface": {"method": "r²SCAN", "surface_cells_of_wire_and_partner": [4, 9], "angle_between_their_shortest_lattice_vectors_deg": 0.2, "wire_strain_percent": 0, "partner_principal_strains_percent": [1.2, 0.4], "wire_thickness_A": 14.3, "partner_thickness_A": 9.5, "wire_atoms_in_a_full_layer": 12, "wire_atoms_added_at_the_interface": 6, "wires_outer_layers": [{"atoms": 6, "spacing_from_the_partners_first_layer_A": 1.13}, {"atoms": 12, "spacing_from_the_partners_first_layer_A": 3.4}], "pairs_across_the_interface": {"Si-N": {"shortest_A": 1.7, "within_2.18_A": {"pairs_per_nm2": 12.7, "mean_A": 1.81}}, "Si-Ti": {"shortest_A": 2.63, "within_3.25_A": {"pairs_per_nm2": 14.1, "mean_A": 2.88}}, "W-N": {"shortest_A": 2.03, "within_2.8_A": {"pairs_per_nm2": 8.5, "mean_A": 2.15}}, "W-Ti": {"shortest_A": 2.76, "within_3.86_A": {"pairs_per_nm2": 8.5, "mean_A": 2.94}}}, "work_of_parting_one_layer_within_the_wire_J_m2": 4.5, "found_by": "learned potentials' searches over translations and the number of the wire's formula units, with the lowest forms relaxed in r²SCAN. The orientation and termination were chosen, and the interface was kept sharp."}, "in_the_perfect_crystal": [{"defect": "the W vacancy", "searched": {"PET-MAD": {"starts": 283, "forms": 233, "paths": 196}, "r²SCAN": {"forms": 7, "paths": 3, "further_tops_looked_at": 10}}, "forms": [{"form": "A", "emptiest_W_site_before_it_was_emptied": {"neighbours_A": {"Si": [2.61, 2.61, 2.61, 2.61, 2.61, 2.61, 2.61, 2.61, 2.61, 2.61], "W": [3.21, 3.21, 3.21, 3.21]}, "next_atom_beyond_those_A": 4.14, "Voronoi_volume_A3": 13.4}, "nearest_atom_to_that_site_now_A": 2.55, "over_the_lowest_form_eV": {"r²SCAN": 0.0}}, {"form": "B", "antisites": ["Si on W, 2.6 Å from the empty site"], "element_of_the_empty_site": "Si", "emptiest_Si_site_before_it_was_emptied": {"neighbours_A": {"Si": [2.58, 2.63, 2.63, 2.63, 2.63, 3.21, 3.21, 3.21, 3.21], "W": [2.61, 2.61, 2.61, 2.61, 2.61]}, "next_atom_beyond_those_A": 4.12, "Voronoi_volume_A3": 13.4}, "nearest_atom_to_that_site_now_A": 2.41, "over_the_lowest_form_eV": {"r²SCAN": 2.92}}, {"form": "C", "antisites": ["Si on W, 5.2 Å from the empty site"], "element_of_the_empty_site": "Si", "emptiest_Si_site_before_it_was_emptied": {"neighbours_A": {"Si": [2.58, 2.63, 2.63, 2.63, 2.63, 3.21, 3.21, 3.21, 3.21], "W": [2.61, 2.61, 2.61, 2.61, 2.61]}, "next_atom_beyond_those_A": 4.12, "Voronoi_volume_A3": 13.4}, "nearest_atom_to_that_site_now_A": 2.02, "over_the_lowest_form_eV": {"r²SCAN": 3.1}}, {"form": "D", "antisites": ["Si on W, 4.1 Å from the empty site"], "element_of_the_empty_site": "Si", "emptiest_Si_site_before_it_was_emptied": {"neighbours_A": {"Si": [2.58, 2.63, 2.63, 2.63, 2.63, 3.21, 3.21, 3.21, 3.21], "W": [2.61, 2.61, 2.61, 2.61, 2.61]}, "next_atom_beyond_those_A": 4.12, "Voronoi_volume_A3": 13.4}, "nearest_atom_to_that_site_now_A": 2.42, "over_the_lowest_form_eV": {"r²SCAN": 3.26}}, {"form": "E", "antisites": ["Si on W, 5.2 Å from the empty site"], "element_of_the_empty_site": "Si", "emptiest_Si_site_before_it_was_emptied": {"neighbours_A": {"Si": [2.58, 2.63, 2.63, 2.63, 2.63, 3.21, 3.21, 3.21, 3.21], "W": [2.61, 2.61, 2.61, 2.61, 2.61]}, "next_atom_beyond_those_A": 4.12, "Voronoi_volume_A3": 13.4}, "nearest_atom_to_that_site_now_A": 2.45, "over_the_lowest_form_eV": {"r²SCAN": 3.31}}, {"form": "F", "antisites": ["Si on W, 5.2 Å from the empty site"], "element_of_the_empty_site": "Si", "emptiest_Si_site_before_it_was_emptied": {"neighbours_A": {"Si": [2.58, 2.63, 2.63, 2.63, 2.63, 3.21, 3.21, 3.21, 3.21], "W": [2.61, 2.61, 2.61, 2.61, 2.61]}, "next_atom_beyond_those_A": 4.12, "Voronoi_volume_A3": 13.4}, "nearest_atom_to_that_site_now_A": 2.3, "over_the_lowest_form_eV": {"r²SCAN": 3.58}}, {"form": "G", "antisites": ["Si on W, 3.2 Å from the empty site"], "atoms_between_sites": ["W"], "element_of_the_empty_site": "W", "emptiest_W_site_before_it_was_emptied": {"neighbours_A": {"Si": [2.61, 2.61, 2.61, 2.61, 2.61, 2.61, 2.61, 2.61, 2.61, 2.61], "W": [3.21, 3.21, 3.21, 3.21]}, "next_atom_beyond_those_A": 4.14, "Voronoi_volume_A3": 13.4}, "nearest_atom_to_that_site_now_A": 2.01, "over_the_lowest_form_eV": {"r²SCAN": 5.17}}], "main_hops": [{"hop": 1, "between_forms": ["G", "G"], "atoms_that_move_A": [["Si", 2.16], ["Si", 2.16]], "Si_at_the_top": {"neighbours_A": {"Si": [2.35, 2.41, 2.47, 2.56, 2.82, 2.95], "W": [2.42, 2.58]}, "next_atom_beyond_those_A": 3.17, "Voronoi_volume_A3": 14.8, "Bader_charge_e": 0.04}, "top_over_its_two_ends_eV": {"r²SCAN": [0.4, 0.4]}, "top_over_the_lowest_form_eV": {"r²SCAN": 5.58}}, {"hop": 2, "between_forms": ["G", "C"], "atoms_that_move_A": [["W", 1.97], ["Si", 1.88], ["Si", 1.15]], "W_at_the_top": {"neighbours_A": {"Si": [2.36, 2.44, 2.5, 2.55, 2.59]}, "next_atom_beyond_those_A": 2.88, "Voronoi_volume_A3": 16.5, "Bader_charge_e": 0.18}, "top_over_its_two_ends_eV": {"r²SCAN": [1.23, 3.3]}, "top_over_the_lowest_form_eV": {"r²SCAN": 6.4}}], "lowest_route_in_any_direction": {"hops_in_a_repeat": 5, "repeat_A": 3.21, "highest_hop": 2, "migration_barrier_eV": {"r²SCAN": 6.4, "PBEsol": 6.02, "RPBE": 5.74}}}], "at_the_interface": [{"defect": "the W vacancy", "searched": {"PET-MAD": {"starts": 793, "forms": 337, "paths": 453}, "r²SCAN": {"forms": 36, "paths": 32, "further_tops_looked_at": 12}}, "forms": [{"form": "A", "emptiest_W_site_before_it_was_emptied": {"height_A": 0.08, "neighbours_A": {"N": [2.03, 2.12, 2.31], "Si": [2.49, 2.57]}, "next_atom_beyond_those_A": 2.63, "Voronoi_volume_A3": 12.7}, "nearest_atom_to_that_site_now_A": 1.98, "over_the_lowest_form_eV": {"r²SCAN": 0.0}}, {"form": "B", "emptiest_W_site_before_it_was_emptied": {"height_A": 0.08, "neighbours_A": {"N": [2.03, 2.12, 2.31], "Si": [2.49, 2.57]}, "next_atom_beyond_those_A": 2.63, "Voronoi_volume_A3": 12.7}, "nearest_atom_to_that_site_now_A": 1.91, "host_atoms_well_off_their_sites": 1, "over_the_lowest_form_eV": {"r²SCAN": 0.15}}, {"form": "C", "emptiest_W_site_before_it_was_emptied": {"height_A": 0.08, "neighbours_A": {"N": [2.03, 2.12, 2.31], "Si": [2.49, 2.57]}, "next_atom_beyond_those_A": 2.63, "Voronoi_volume_A3": 12.7}, "nearest_atom_to_that_site_now_A": 1.93, "host_atoms_well_off_their_sites": 1, "over_the_lowest_form_eV": {"r²SCAN": 0.2}}, {"form": "D", "emptiest_W_site_before_it_was_emptied": {"height_A": 0.21, "neighbours_A": {"N": [2.11, 2.17, 2.18]}, "next_atom_beyond_those_A": 2.51, "Voronoi_volume_A3": 12.8}, "nearest_atom_to_that_site_now_A": 2.08, "host_atoms_well_off_their_sites": 1, "over_the_lowest_form_eV": {"r²SCAN": 0.48}}, {"form": "E", "emptiest_W_site_before_it_was_emptied": {"height_A": 0.08, "neighbours_A": {"N": [2.03, 2.12, 2.31], "Si": [2.49, 2.57]}, "next_atom_beyond_those_A": 2.63, "Voronoi_volume_A3": 12.7}, "nearest_atom_to_that_site_now_A": 1.96, "host_atoms_well_off_their_sites": 1, "over_the_lowest_form_eV": {"r²SCAN": 0.53}}, {"form": "F", "emptiest_W_site_before_it_was_emptied": {"height_A": 0.21, "neighbours_A": {"N": [2.11, 2.17, 2.18]}, "next_atom_beyond_those_A": 2.51, "Voronoi_volume_A3": 12.8}, "nearest_atom_to_that_site_now_A": 2.05, "host_atoms_well_off_their_sites": 1, "over_the_lowest_form_eV": {"r²SCAN": 0.59}}, {"form": "G", "emptiest_W_site_before_it_was_emptied": {"height_A": 0.21, "neighbours_A": {"N": [2.11, 2.17, 2.18]}, "next_atom_beyond_those_A": 2.51, "Voronoi_volume_A3": 12.8}, "nearest_atom_to_that_site_now_A": 2.09, "over_the_lowest_form_eV": {"r²SCAN": 0.74}}, {"form": "H", "emptiest_W_site_before_it_was_emptied": {"height_A": 0.21, "neighbours_A": {"N": [2.11, 2.17, 2.18]}, "next_atom_beyond_those_A": 2.51, "Voronoi_volume_A3": 12.8}, "nearest_atom_to_that_site_now_A": 2.07, "host_atoms_well_off_their_sites": 1, "over_the_lowest_form_eV": {"r²SCAN": 0.77}}, {"form": "I", "emptiest_W_site_before_it_was_emptied": {"height_A": 0.21, "neighbours_A": {"N": [2.11, 2.17, 2.18]}, "next_atom_beyond_those_A": 2.51, "Voronoi_volume_A3": 12.8}, "nearest_atom_to_that_site_now_A": 2.13, "host_atoms_well_off_their_sites": 1, "over_the_lowest_form_eV": {"r²SCAN": 0.97}}, {"form": "J", "emptiest_W_site_before_it_was_emptied": {"height_A": 0.21, "neighbours_A": {"N": [2.11, 2.17, 2.18]}, "next_atom_beyond_those_A": 2.51, "Voronoi_volume_A3": 12.8}, "nearest_atom_to_that_site_now_A": 2.12, "host_atoms_well_off_their_sites": 2, "over_the_lowest_form_eV": {"r²SCAN": 1.09}}, {"form": "K", "emptiest_W_site_before_it_was_emptied": {"height_A": 0.21, "neighbours_A": {"N": [2.11, 2.17, 2.18]}, "next_atom_beyond_those_A": 2.51, "Voronoi_volume_A3": 12.8}, "nearest_atom_to_that_site_now_A": 2.07, "host_atoms_well_off_their_sites": 2, "over_the_lowest_form_eV": {"r²SCAN": 1.96}}, {"form": "L", "emptiest_W_site_before_it_was_emptied": {"height_A": 0.08, "neighbours_A": {"N": [2.03, 2.12, 2.31], "Si": [2.49, 2.57]}, "next_atom_beyond_those_A": 2.63, "Voronoi_volume_A3": 12.7}, "nearest_atom_to_that_site_now_A": 1.89, "host_atoms_well_off_their_sites": 2, "over_the_lowest_form_eV": {"r²SCAN": 2.11}}, {"form": "M", "atoms_between_sites": ["Si", "Si"], "element_of_the_empty_site": "Si", "emptiest_Si_site_before_it_was_emptied": {"height_A": -2.05, "neighbours_A": {"Si": [2.54, 2.56, 2.58, 2.62], "W": [2.55, 2.62, 2.64, 2.65]}, "next_atom_beyond_those_A": 3.23, "Voronoi_volume_A3": 16.8}, "nearest_atom_to_that_site_now_A": 1.88, "host_atoms_well_off_their_sites": 1, "over_the_lowest_form_eV": {"r²SCAN": 3.15}}, {"form": "N", "emptiest_W_site_before_it_was_emptied": {"height_A": -2.06, "neighbours_A": {"Si": [2.53, 2.57, 2.57, 2.58, 2.59, 2.6, 2.6, 2.65, 2.66]}, "next_atom_beyond_those_A": 3.2, "Voronoi_volume_A3": 14.0}, "nearest_atom_to_that_site_now_A": 2.4, "over_the_lowest_form_eV": {"r²SCAN": 3.29}}, {"form": "O", "emptiest_W_site_before_it_was_emptied": {"height_A": -2.06, "neighbours_A": {"Si": [2.53, 2.57, 2.57, 2.58, 2.59, 2.6, 2.6, 2.65, 2.66]}, "next_atom_beyond_those_A": 3.2, "Voronoi_volume_A3": 14.0}, "nearest_atom_to_that_site_now_A": 2.41, "host_atoms_well_off_their_sites": 1, "over_the_lowest_form_eV": {"r²SCAN": 4.47}}, {"form": "P", "emptiest_W_site_before_it_was_emptied": {"height_A": 0.08, "neighbours_A": {"N": [2.03, 2.12, 2.31], "Si": [2.49, 2.57]}, "next_atom_beyond_those_A": 2.63, "Voronoi_volume_A3": 12.7}, "nearest_atom_to_that_site_now_A": 1.96, "host_atoms_well_off_their_sites": 1, "over_the_lowest_form_eV": {"r²SCAN": 4.52}}], "main_hops": [{"hop": 1, "between_forms": ["J", "K"], "atoms_that_move_A": [["W", 1.68], ["Si", 0.94]], "W_at_the_top": {"height_A": 0.03, "neighbours_A": {"N": [2.02, 2.12]}, "next_atom_beyond_those_A": 2.41, "Voronoi_volume_A3": 14.4, "Bader_charge_e": 0.9, "moment_muB": 0.66}, "top_over_its_two_ends_eV": {"r²SCAN": [1.23, 0.36]}, "top_over_the_lowest_form_eV": {"r²SCAN": 2.32}}, {"hop": 2, "between_forms": ["J", "L"], "atoms_that_move_A": [["W", 1.73], ["Si", 0.84]], "W_at_the_top": {"height_A": -0.12, "neighbours_A": {"N": [2.15, 2.25], "Si": [2.31]}, "next_atom_beyond_those_A": 2.65, "Voronoi_volume_A3": 15.4, "Bader_charge_e": 0.78}, "top_over_its_two_ends_eV": {"r²SCAN": [1.27, 0.26]}, "top_over_the_lowest_form_eV": {"r²SCAN": 2.36}}, {"hop": 3, "between_forms": ["I", "C"], "atoms_that_move_A": [["W", 2.67]], "W_at_the_top": {"height_A": -0.17, "neighbours_A": {"N": [1.99, 2.27], "Si": [2.37, 2.54]}, "next_atom_beyond_those_A": 2.71, "Voronoi_volume_A3": 14.6, "Bader_charge_e": 0.91}, "top_over_its_two_ends_eV": {"r²SCAN": [1.45, 2.22]}, "top_over_the_lowest_form_eV": {"r²SCAN": 2.42}}, {"hop": 4, "between_forms": ["K", "I"], "atoms_that_move_A": [["W", 2.02], ["Si", 1.05]], "W_at_the_top": {"height_A": -0.09, "neighbours_A": {"N": [2.04, 2.09]}, "next_atom_beyond_those_A": 2.33, "Voronoi_volume_A3": 14.0, "Bader_charge_e": 0.76}, "top_over_its_two_ends_eV": {"r²SCAN": [0.47, 1.46]}, "top_over_the_lowest_form_eV": {"r²SCAN": 2.43}}, {"hop": 5, "between_forms": ["O", "N"], "atoms_that_move_A": [["Si", 1.77]], "Si_at_the_top": {"height_A": -0.92, "neighbours_A": {"Si": [2.33, 2.76], "N": [2.38], "W": [2.56, 2.57]}, "next_atom_beyond_those_A": 3.16, "Voronoi_volume_A3": 18.6, "Bader_charge_e": 0.23}, "top_over_its_two_ends_eV": {"r²SCAN": [0.15, 1.33]}, "top_over_the_lowest_form_eV": {"r²SCAN": 4.62}}, {"hop": 6, "between_forms": ["P", "A"], "atoms_that_move_A": [["W", 1.82], ["Si", 0.8]], "W_at_the_top": {"height_A": -0.99, "neighbours_A": {"N": [2.25], "Si": [2.39, 2.44, 2.53, 2.65, 2.72, 2.94], "W": [2.56]}, "next_atom_beyond_those_A": 3.28, "Voronoi_volume_A3": 15.5, "Bader_charge_e": 0.25}, "top_over_its_two_ends_eV": {"r²SCAN": [0.21, 4.73]}, "top_over_the_lowest_form_eV": {"r²SCAN": 4.73}}, {"hop": 7, "between_forms": ["N", "P"], "atoms_that_move_A": [["W", 2.39], ["W", 2.34]], "W_at_the_top": {"height_A": -0.36, "neighbours_A": {"N": [1.97]}, "next_atom_beyond_those_A": 2.39, "Voronoi_volume_A3": 14.9, "Bader_charge_e": 0.71}, "top_over_its_two_ends_eV": {"r²SCAN": [2.01, 0.79]}, "top_over_the_lowest_form_eV": {"r²SCAN": 5.3}}, {"hop": 8, "between_forms": ["M", "O"], "atoms_that_move_A": [["W", 4.42], ["Si", 0.98]], "W_at_the_top": {"height_A": -1.98, "neighbours_A": {"Si": [2.32, 2.39, 2.51, 2.55, 2.68, 2.82]}, "next_atom_beyond_those_A": 3.03, "Voronoi_volume_A3": 16.0, "Bader_charge_e": 0.22, "moment_muB": 0.4}, "top_over_its_two_ends_eV": {"r²SCAN": [3.98, 2.66]}, "top_over_the_lowest_form_eV": {"r²SCAN": 7.13}}], "lowest_route_along_[-111]": {"hops_in_a_repeat": 8, "repeat_A": {"[-111]": 9.03, "the normal to [-111]": 0.0}, "highest_hop": 4, "migration_barrier_eV": {"r²SCAN": 2.43, "PBEsol": 2.32, "RPBE": 2.32}}, "lowest_route_along_the_normal_to_[-111]": {"hops_in_a_repeat": 8, "repeat_A": {"[-111]": 4.57, "the normal to [-111]": 7.85}, "highest_hop": 8, "migration_barrier_eV": {"r²SCAN": 7.13, "PBEsol": 6.31, "RPBE": 6.52}}}], "result": {"in the perfect crystal": {"migration_barrier_eV": {"r²SCAN": 6.4, "PBEsol": 6.02, "RPBE": 5.74}}, "along [-111]": {"migration_barrier_eV": {"r²SCAN": 2.43, "PBEsol": 2.32, "RPBE": 2.32}}, "along the normal to [-111]": {"migration_barrier_eV": {"r²SCAN": 7.13, "PBEsol": 6.31, "RPBE": 6.52}}, "segregation_energy_eV_negative_if_bound": {"r²SCAN": -2.81, "PBEsol": -2.22, "RPBE": -2.42}, "easiest_top_over_the_lowest_state_in_the_perfect_crystal_eV": {"r²SCAN": -0.38, "PBEsol": 0.09, "RPBE": -0.1}, "easiest_direction_less_the_perfect_crystal_eV": {"r²SCAN": -3.97, "PBEsol": -3.71, "RPBE": -3.43}, "agreement": "The methods agree on the sign. In r²SCAN, PBEsol and RPBE the migration barrier is lower along the interface. They span 0.54 eV, or 14% of the largest.", "with_the_segregation_energy_counted": {"about": "That difference plus the segregation energy is the change in the activation energy of the flux that this defect carries, while it's dilute and in equilibrium with the perfect crystal. A strongly bound one soon fills its sites, and then gains less. Another defect may carry more.", "easiest_direction_less_the_perfect_crystal_eV": {"r²SCAN": -6.78, "PBEsol": -5.93, "RPBE": -5.85}, "agreement": "The methods agree on the sign. In r²SCAN, PBEsol and RPBE that flux has a lower activation energy along the interface. They span 0.93 eV, or 14% of the largest."}, "log10_rates": {"about": "The common logarithm of (kT/h) exp(−E/kT), per second, with that migration barrier as E. The prefactor is assumed, and entropies and correlation are left out, so it may be off by a few powers of ten. It's for a defect that is already there.", "at_100_C": {"easiest direction": {"r²SCAN": -19.9, "PBEsol": -18.4, "RPBE": -18.4, "spread": 1.5}, "perfect crystal": {"r²SCAN": -73.5, "PBEsol": -68.4, "RPBE": -64.6, "spread": 8.9}}, "at_400_C": {"easiest direction": {"r²SCAN": -5.0, "PBEsol": -4.2, "RPBE": -4.2, "spread": 0.8}, "perfect crystal": {"r²SCAN": -34.8, "PBEsol": -31.9, "RPBE": -29.8, "spread": 5.0}}}}, "structures": {"of": "the W vacancy, at the interface, relaxed in r²SCAN", "cell_A": [[9.0291, 0.0, 0.0], [4.4596, 7.8509, 0.0], [0.211, 0.8546, 23.8092]], "interface_at_z_A": 11.9, "symbols": "Si Si Si Si Si Si Si Si Ti Ti Ti Ti Ti Ti Ti Ti Ti N N N N N N N N N W W W W Si Si Si Si Si Si Si Si Si Si Si Si Si Si Si Si Si Si Si Si Si Si Si Si Si Si Si Si Si Si Si Si Si Si Si Si Si Si Si Si N N N N N N N N N Ti Ti Ti Ti Ti Ti Ti Ti Ti N N N N N N N N N Ti Ti Ti Ti Ti Ti Ti Ti Ti N N N N N N N N N Si Si Si Si W W W W W W W W W W W W W W W W W W W W W", "lowest_form_A": [[2.98, 1.75, 22.56], [9.95, 3.0, 22.07], [7.52, 1.8, 22.16], [5.14, 3.01, 22.13], [5.26, 5.67, 22.16], [12.0, 7.0, 22.52], [9.71, 5.66, 22.11], [7.5, 7.18, 22.07], [7.49, 6.1, 19.29], [4.54, 0.87, 19.38], [6.02, 3.5, 19.3], [10.52, 6.14, 19.3], [7.53, 0.86, 19.29], [9.01, 3.5, 19.26], [4.46, 6.13, 19.27], [1.49, 0.87, 19.35], [3.0, 3.52, 19.43], [8.99, 5.24, 20.44], [10.48, 7.89, 20.37], [7.53, 2.65, 20.51], [3.0, 5.22, 20.35], [4.51, 7.88, 20.36], [1.38, 2.68, 20.33], [6.01, 5.26, 20.5], [7.47, 7.74, 20.33], [4.6, 2.68, 20.39], [5.16, 8.27, 22.36], [9.8, 8.27, 22.39], [2.99, 4.46, 22.41], [7.52, 4.4, 22.0], [8.41, 6.76, 0.75], [1.66, 0.23, 0.82], [3.9, 6.79, 0.8], [6.18, 0.26, 0.76], [6.19, 2.88, 0.68], [3.91, 4.16, 0.76], [10.67, 2.88, 0.75], [8.39, 4.15, 0.61], [9.55, 4.82, 3.03], [7.27, 6.11, 3.01], [5.05, 4.82, 3.0], [11.78, 6.11, 3.03], [7.33, 0.9, 3.01], [5.05, 2.2, 3.04], [2.82, 0.9, 3.04], [9.55, 2.2, 3.02], [1.68, 2.85, 5.31], [8.43, 4.15, 5.3], [6.2, 2.85, 5.29], [3.9, 4.15, 5.31], [3.9, 6.77, 5.3], [6.19, 0.22, 5.29], [8.43, 6.78, 5.29], [1.68, 0.23, 5.31], [2.82, 0.88, 7.62], [9.59, 2.19, 7.59], [7.33, 0.87, 7.56], [5.06, 2.17, 7.61], [5.05, 4.8, 7.56], [11.8, 6.11, 7.6], [9.57, 4.8, 7.62], [7.31, 6.12, 7.52], [8.4, 6.74, 9.85], [6.13, 8.04, 9.86], [3.93, 6.79, 9.85], [10.68, 8.06, 9.83], [6.24, 2.83, 9.85], [3.93, 4.14, 9.88], [1.66, 2.81, 10.08], [8.41, 4.12, 9.86], [4.5, 2.43, 13.2], [5.98, 5.25, 13.34], [7.56, 7.94, 13.3], [7.58, 2.52, 13.28], [9.09, 5.3, 13.3], [10.23, 7.74, 12.98], [1.53, 2.67, 13.31], [11.83, 5.37, 13.19], [4.38, 8.01, 13.27], [2.98, 1.78, 14.46], [4.43, 4.36, 14.34], [5.99, 7.1, 14.23], [6.01, 1.8, 14.42], [7.6, 4.33, 14.18], [8.92, 6.97, 14.51], [9.19, 1.86, 14.5], [10.51, 4.36, 14.47], [12.04, 6.99, 14.39], [4.53, 0.89, 15.67], [6.01, 3.49, 15.57], [7.46, 6.12, 15.58], [7.5, 0.88, 15.63], [8.98, 3.55, 15.64], [10.51, 6.15, 15.66], [1.53, 0.86, 15.65], [3.03, 3.52, 15.67], [4.46, 6.15, 15.56], [7.47, 7.9, 16.84], [4.5, 2.62, 16.87], [6.01, 5.25, 16.76], [10.5, 7.86, 16.89], [7.52, 2.63, 16.83], [8.99, 5.24, 16.82], [4.44, 7.88, 16.85], [1.52, 2.64, 16.88], [2.97, 5.28, 16.87], [8.98, 6.98, 18.06], [6.02, 1.78, 18.07], [7.48, 4.38, 18.04], [12.01, 6.99, 18.09], [9.03, 1.77, 18.05], [10.52, 4.38, 18.07], [5.98, 6.97, 18.03], [3.02, 1.77, 18.11], [4.51, 4.38, 18.06], [4.36, 0.84, 12.25], [5.37, 4.92, 11.8], [10.35, 6.05, 12.26], [8.32, 1.37, 12.16], [6.15, 5.47, 0.74], [10.65, 5.47, 0.81], [3.94, 1.56, 0.81], [8.43, 1.56, 0.74], [7.3, 3.51, 3.01], [2.79, 3.5, 3.04], [9.53, 7.44, 3.03], [5.01, 7.43, 3.04], [8.45, 1.54, 5.28], [3.94, 1.54, 5.3], [10.68, 5.46, 5.3], [6.16, 5.46, 5.28], [5.02, 7.43, 7.54], [9.54, 7.41, 7.54], [2.8, 3.49, 7.6], [7.32, 3.48, 7.54], [6.18, 5.45, 9.66], [10.68, 5.47, 9.85], [3.97, 1.48, 9.86], [8.45, 1.51, 9.76], [3.03, 3.55, 12.18]], "top_of_the_easiest_route_A": [[2.98, 1.75, 22.56], [9.95, 3.0, 22.07], [7.52, 1.8, 22.16], [5.14, 3.01, 22.13], [5.26, 5.67, 22.16], [12.0, 7.0, 22.52], [9.71, 5.66, 22.11], [7.5, 7.18, 22.07], [7.49, 6.1, 19.29], [4.54, 0.87, 19.38], [6.02, 3.5, 19.3], [10.52, 6.14, 19.3], [7.53, 0.86, 19.29], [9.01, 3.5, 19.26], [4.46, 6.13, 19.27], [1.49, 0.87, 19.35], [3.0, 3.52, 19.43], [8.99, 5.24, 20.44], [10.48, 7.89, 20.37], [7.53, 2.65, 20.51], [3.0, 5.22, 20.35], [4.51, 7.88, 20.36], [1.38, 2.68, 20.33], [6.01, 5.26, 20.5], [7.47, 7.74, 20.33], [4.6, 2.68, 20.39], [5.16, 8.27, 22.36], [9.8, 8.27, 22.39], [2.99, 4.46, 22.41], [7.52, 4.4, 22.0], [8.44, 6.77, 0.75], [1.69, 0.24, 0.82], [3.93, 6.8, 0.79], [6.21, 0.26, 0.75], [6.22, 2.88, 0.67], [3.94, 4.17, 0.75], [10.7, 2.89, 0.75], [8.42, 4.16, 0.61], [9.6, 4.83, 3.02], [7.33, 6.12, 3.01], [5.11, 4.83, 3.0], [11.84, 6.13, 3.02], [7.39, 0.92, 3.0], [5.11, 2.21, 3.02], [2.88, 0.91, 3.04], [9.61, 2.21, 3.01], [1.76, 2.86, 5.29], [8.5, 4.16, 5.28], [6.27, 2.86, 5.27], [3.99, 4.17, 5.3], [3.99, 6.79, 5.31], [6.28, 0.24, 5.28], [8.5, 6.8, 5.29], [1.76, 0.24, 5.3], [2.94, 0.9, 7.58], [9.7, 2.19, 7.6], [7.44, 0.9, 7.58], [5.18, 2.21, 7.59], [5.15, 4.82, 7.6], [11.92, 6.14, 7.6], [9.7, 4.85, 7.49], [7.39, 6.13, 7.58], [8.59, 6.83, 9.8], [6.28, 8.11, 9.86], [4.06, 6.78, 9.88], [10.82, 8.11, 9.85], [6.36, 2.9, 10.03], [4.0, 4.15, 9.92], [1.92, 2.87, 9.95], [8.64, 4.12, 9.52], [4.43, 2.33, 13.26], [5.87, 5.38, 13.39], [7.49, 7.63, 13.02], [7.62, 2.65, 13.21], [9.12, 5.27, 13.2], [10.25, 7.73, 13.0], [1.3, 2.46, 13.26], [11.82, 5.35, 13.3], [4.4, 7.99, 13.36], [2.86, 1.78, 14.37], [4.41, 4.37, 14.25], [5.84, 7.05, 14.48], [6.02, 1.81, 14.31], [7.43, 4.37, 14.38], [8.93, 6.94, 14.51], [8.96, 1.78, 14.69], [10.48, 4.24, 14.37], [12.01, 7.03, 14.38], [4.47, 0.85, 15.62], [5.94, 3.49, 15.55], [7.44, 6.12, 15.65], [7.42, 0.87, 15.65], [8.96, 3.55, 15.68], [10.45, 6.12, 15.64], [1.49, 0.88, 15.7], [2.96, 3.48, 15.57], [4.4, 6.12, 15.6], [7.44, 7.87, 16.86], [4.46, 2.6, 16.8], [5.96, 5.23, 16.79], [10.47, 7.88, 16.86], [7.44, 2.64, 16.85], [8.96, 5.23, 16.84], [4.41, 7.87, 16.89], [1.5, 2.62, 16.87], [2.92, 5.24, 16.81], [8.97, 6.99, 18.06], [5.98, 1.76, 18.07], [7.46, 4.38, 18.07], [11.97, 6.97, 18.09], [8.99, 1.77, 18.07], [10.5, 4.38, 18.06], [5.96, 6.97, 18.05], [3.01, 1.76, 18.09], [4.47, 4.36, 18.05], [4.36, 0.86, 12.21], [6.74, 6.16, 12.12], [10.55, 6.04, 12.26], [9.12, 1.5, 12.25], [6.18, 5.47, 0.73], [10.68, 5.48, 0.81], [3.97, 1.57, 0.8], [8.46, 1.56, 0.73], [7.36, 3.52, 3.0], [2.84, 3.51, 3.03], [9.58, 7.45, 3.03], [5.07, 7.44, 3.03], [8.53, 1.55, 5.29], [4.01, 1.56, 5.29], [10.77, 5.48, 5.27], [6.25, 5.48, 5.28], [5.14, 7.44, 7.56], [9.66, 7.44, 7.53], [2.91, 3.52, 7.56], [7.41, 3.5, 7.51], [6.34, 5.52, 9.81], [10.75, 5.49, 9.82], [4.1, 1.52, 9.78], [8.63, 1.55, 9.82], [8.22, 4.08, 11.81]]}, "run_times": ["search for forms and paths on the learned potential PET-MAD, 2 runs (140 atoms): 3,377 to 12,587 s each on 16 vCPUs (AMD EPYC).", "r²SCAN relaxations of forms, paths and saddles in the DFT code, 86 runs (80 to 140 atoms): 179 to 8,543 s each on 8 vCPUs (AMD EPYC, AMD EPYC 9755, Intel Xeon).", "search for forms and paths on the learned potential PET-MAD, 19 runs (80 to 140 atoms): 4 to 3,343 s each on 8 vCPUs (AMD EPYC, Intel Xeon).", "r²SCAN single point, with a search for lower electronic states, in the DFT code, 27 runs (140 to 432 atoms): 35 to 55 s each on one H100.", "PBEsol stresses of the perfect crystal, for its lattice, in the DFT code (3 atoms): 22 s on 16 vCPUs (AMD EPYC).", "PBEsol single point, with a search for lower electronic states, in the DFT code, 6 runs (140 to 432 atoms): 23 to 39 s each on one H100.", "RPBE stresses of the perfect crystal, for its lattice, in the DFT code (3 atoms): 25 s on 16 vCPUs (AMD EPYC).", "RPBE single point, with a search for lower electronic states, in the DFT code, 7 runs (140 to 432 atoms): 22 to 34 s each on one H100.", "PBEsol single point, with a search for lower electronic states, in the DFT code (141 atoms): 24 s on one H200.", "r²SCAN single point, with a search for lower electronic states, in the DFT code, 12 runs (80 to 81 atoms): 191 to 501 s each on 8 vCPUs (AMD EPYC, Intel Xeon).", "PBEsol single point, with a search for lower electronic states, in the DFT code, 5 runs (80 to 81 atoms): 87 to 195 s each on 8 vCPUs (AMD EPYC, Intel Xeon).", "RPBE single point, with a search for lower electronic states, in the DFT code, 5 runs (80 to 81 atoms): 119 to 205 s each on 8 vCPUs (AMD EPYC, Intel Xeon).", "r²SCAN relaxation (80 atoms): 33 s on 8 vCPUs (AMD EPYC).", "r²SCAN relaxation (431 atoms): 22 s on one H100."]}